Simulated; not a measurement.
{"series": "The ideal strength of B2 RuAl in shear on (1 1 0) along [0 0 1], by pressure", "what_changes": "the hydrostatic pressure", "about": "These values are gathered from the members' own records, and the series may have further members that aren't given here. A pair of members is compared in the methods that have both. The methods disagree on it if two put it in opposite orders, each by more than any stated margin, and it's otherwise too close to tell if one is within that margin. Signs are counted likewise. A percentage is null where the mean size is within the margin. Agreement between methods doesn't show that they're right.", "quantities": [{"quantity": "the peak stress, in GPa", "methods_and_checks": [{"for": ["-2 GPa", "4 GPa", "8 GPa"], "about": "The ideal strength is the first peak of the true stress against the engineering strain, along a path that keeps the cell's periodicity and the symmetry that the load leaves. It is an upper bound for a crystal with no defects, and real ones usually fail far below it. Each functional followed its own path in VASP 6.6.1 (a patched build). Values of this sort haven't been checked against measurements."}, {"for": ["0 GPa"], "about": "The ideal strength is the first peak of the true stress against the engineering strain, along a path that keeps the cell's periodicity and the symmetry that the load leaves. It is an upper bound for a crystal with no defects, and real ones usually fail far below it. Each functional followed its own path in VASP 6.6.1 (a patched build). On the cases calculated so far, the main method missed its check against published measurements, most of them taken from abstracts or at second hand: a crystal's lowest limit in shear differed from the stress at an indenter's first pop-in by 38% (1.9 GPa) at the median of 22 crystals, and was the higher in 12, and the order was right in 83% of the pairs whose measurements differ by over 30%."}], "members": [{"member": "-2 GPa", "note": "In r²SCAN the path becomes unstable at about 18.1% strain and 17.3 GPa, which is 95% of its highest stress, by a soft phonon at q = (0, 0.5, 0.5). Beyond that the crystal would leave this path. It may fail there, or turn into a less symmetric form that carries more, which wasn't followed. At the highest stress, r²SCAN has a state with moments of up to 0.24 μB that is 1.7 meV an atom lower. On the same structure its stress is about 18.0 GPa, against 18.2 without spin.", "r2SCAN": 18.2, "PBEsol": 17.9, "RPBE": 15.5}, {"member": "0 GPa", "note": "In r²SCAN the path becomes unstable at about 18.3% strain and 17.9 GPa, which is 96% of its highest stress, by a soft phonon at q = (0, 0.5, 0.5). Beyond that the crystal would leave this path. It may fail there, or turn into a less symmetric form that carries more, which wasn't followed. At the highest stress, r²SCAN has a state with moments of up to 0.23 μB that is 1.5 meV an atom lower. On the same structure its stress is about 18.7 GPa, against 18.7 without spin.", "r2SCAN": 18.7, "PBEsol": 18.6, "RPBE": 16.2}, {"member": "4 GPa", "note": "In r²SCAN the path becomes unstable at about 18.3% strain and 19.1 GPa, which is 95% of its highest stress, by a soft phonon at q = (0, 0.5, 0.5). Beyond that the crystal would leave this path. It may fail there, or turn into a less symmetric form that carries more, which wasn't followed. At the highest stress, r²SCAN has a state with moments of up to 0.21 μB that is 1.1 meV an atom lower. On the same structure its stress is about 20.0 GPa, against 20.0 without spin.", "r2SCAN": 20.0, "PBEsol": 19.8, "RPBE": 17.5}, {"member": "8 GPa", "note": "In r²SCAN the path becomes unstable at about 18.5% strain and 20.2 GPa, which is 95% of its highest stress, by a soft phonon at q = (0, 0.5, 0.5). Beyond that the crystal would leave this path. It may fail there, or turn into a less symmetric form that carries more, which wasn't followed. At the highest stress, r²SCAN has a state with moments of up to 0.2 μB that is 0.8 meV an atom lower. On the same structure its stress is about 21.2 GPa, against 21.3 without spin.", "r2SCAN": 21.3, "PBEsol": 21.1, "RPBE": 18.7}], "agreement": {"margin": 0.2, "all methods": {"on_each_member's_sign": {"agree": 4, "disagree": 0}, "on_each_pair's_order": {"agree": 6, "disagree": 0}}, "PBEsol against r2SCAN": {"on_each_member's_sign": {"agree": 4, "disagree": 0}, "on_each_pair's_order": {"agree": 6, "disagree": 0}, "mean_difference": -0.2, "mean_absolute_difference_as_percent_of_the_mean_size": 1.0, "mean_absolute_difference_in_changes_between_members_as_percent_of_their_mean_size": 5.7}, "RPBE against r2SCAN": {"on_each_member's_sign": {"agree": 4, "disagree": 0}, "on_each_pair's_order": {"agree": 6, "disagree": 0}, "mean_difference": -2.58, "mean_absolute_difference_as_percent_of_the_mean_size": 13.2, "mean_absolute_difference_in_changes_between_members_as_percent_of_their_mean_size": 6.6}}}, {"quantity": "the strain at the peak, in per cent", "methods_and_checks": [{"for": ["-2 GPa", "4 GPa", "8 GPa"], "about": "The ideal strength is the first peak of the true stress against the engineering strain, along a path that keeps the cell's periodicity and the symmetry that the load leaves. It is an upper bound for a crystal with no defects, and real ones usually fail far below it. Each functional followed its own path in VASP 6.6.1 (a patched build). Values of this sort haven't been checked against measurements."}, {"for": ["0 GPa"], "about": "The ideal strength is the first peak of the true stress against the engineering strain, along a path that keeps the cell's periodicity and the symmetry that the load leaves. It is an upper bound for a crystal with no defects, and real ones usually fail far below it. Each functional followed its own path in VASP 6.6.1 (a patched build). On the cases calculated so far, the main method missed its check against published measurements, most of them taken from abstracts or at second hand: a crystal's lowest limit in shear differed from the stress at an indenter's first pop-in by 38% (1.9 GPa) at the median of 22 crystals, and was the higher in 12, and the order was right in 83% of the pairs whose measurements differ by over 30%."}], "members": [{"member": "-2 GPa", "note": "In r²SCAN the path becomes unstable at about 18.1% strain and 17.3 GPa, which is 95% of its highest stress, by a soft phonon at q = (0, 0.5, 0.5). Beyond that the crystal would leave this path. It may fail there, or turn into a less symmetric form that carries more, which wasn't followed. At the highest stress, r²SCAN has a state with moments of up to 0.24 μB that is 1.7 meV an atom lower. On the same structure its stress is about 18.0 GPa, against 18.2 without spin.", "r2SCAN": 22.7, "PBEsol": 22.5, "RPBE": 21.0}, {"member": "0 GPa", "note": "In r²SCAN the path becomes unstable at about 18.3% strain and 17.9 GPa, which is 96% of its highest stress, by a soft phonon at q = (0, 0.5, 0.5). Beyond that the crystal would leave this path. It may fail there, or turn into a less symmetric form that carries more, which wasn't followed. At the highest stress, r²SCAN has a state with moments of up to 0.23 μB that is 1.5 meV an atom lower. On the same structure its stress is about 18.7 GPa, against 18.7 without spin.", "r2SCAN": 24.5, "PBEsol": 22.8, "RPBE": 21.0}, {"member": "4 GPa", "note": "In r²SCAN the path becomes unstable at about 18.3% strain and 19.1 GPa, which is 95% of its highest stress, by a soft phonon at q = (0, 0.5, 0.5). Beyond that the crystal would leave this path. It may fail there, or turn into a less symmetric form that carries more, which wasn't followed. At the highest stress, r²SCAN has a state with moments of up to 0.21 μB that is 1.1 meV an atom lower. On the same structure its stress is about 20.0 GPa, against 20.0 without spin.", "r2SCAN": 24.5, "PBEsol": 24.5, "RPBE": 22.7}, {"member": "8 GPa", "note": "In r²SCAN the path becomes unstable at about 18.5% strain and 20.2 GPa, which is 95% of its highest stress, by a soft phonon at q = (0, 0.5, 0.5). Beyond that the crystal would leave this path. It may fail there, or turn into a less symmetric form that carries more, which wasn't followed. At the highest stress, r²SCAN has a state with moments of up to 0.2 μB that is 0.8 meV an atom lower. On the same structure its stress is about 21.2 GPa, against 21.3 without spin.", "r2SCAN": 24.5, "PBEsol": 24.5, "RPBE": 24.5}], "agreement": {"margin": 2.0, "all methods": {"on_each_member's_sign": {"agree": 4, "disagree": 0}, "on_each_pair's_order": {"agree": 0, "disagree": 0, "too_close_to_tell": 6}}, "PBEsol against r2SCAN": {"on_each_member's_sign": {"agree": 4, "disagree": 0}, "on_each_pair's_order": {"agree": 0, "disagree": 0, "too_close_to_tell": 6}, "mean_difference": -0.475, "mean_absolute_difference_as_percent_of_the_mean_size": 2.0, "mean_absolute_difference_in_changes_between_members_as_percent_of_their_mean_size": null}, "RPBE against r2SCAN": {"on_each_member's_sign": {"agree": 4, "disagree": 0}, "on_each_pair's_order": {"agree": 0, "disagree": 0, "too_close_to_tell": 6}, "mean_difference": -1.75, "mean_absolute_difference_as_percent_of_the_mean_size": 7.3, "mean_absolute_difference_in_changes_between_members_as_percent_of_their_mean_size": null}}}]}